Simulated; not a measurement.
{"series": "Adsorption of the fluorocarbons on Si(110), with one H on each top Si atom", "what_changes": "the carbon frame", "about": "These values are gathered from the members' own records, and the series may have further members that aren't given here. A pair of members is compared in the methods that have both. The methods disagree on it if two put it in opposite orders, each by more than any stated margin, and it's otherwise too close to tell if one is within that margin. Signs are counted likewise. A percentage is null where the mean size is within the margin. Agreement between methods doesn't show that they're right.", "quantities": [{"quantity": "adsorption energy, in eV", "methods_and_checks": ["Plane-wave PAW DFT, with one adsorbate in a periodic slab's cell. A learned potential proposed the poses, r²SCAN+rVV10 relaxed the best, and the other functionals took its lowest structure, which they relaxed again on metals and left as it was elsewhere, so another form may be lower in them. Each value is for the lowest structure found in which the adsorbate stays whole, counted from the clean slab and the free adsorbate, and is negative for binding. A member that reacted in every start, or in effect in its lowest structure, is missing. Reactions weren't searched for and no barrier was calculated, so a member with no remark on a lower product may be only metastable too. Members can also differ in their cell, as each one's coverage shows, and unlike surfaces in their slab's thickness and in how fully they're ended."], "members": [{"member": "CF4", "note": "0.8 per nm²; no bond to the surface; its class is unchecked against measurements", "r²SCAN+rVV10": -0.15, "rev-vdW-DF2": -0.12, "RPBE-D3": -0.09, "HSE06-D3": -0.11, "ωB97M-V": -0.15}, {"member": "C4F6", "note": "0.8 per nm²; no bond to the surface; its class is unchecked against measurements", "r²SCAN+rVV10": -0.33, "rev-vdW-DF2": -0.29, "RPBE-D3": -0.23, "HSE06-D3": -0.3, "ωB97M-V": -0.36}, {"member": "C4F8", "note": "0.8 per nm²; no bond to the surface; its class is unchecked against measurements", "r²SCAN+rVV10": -0.28, "rev-vdW-DF2": -0.24, "RPBE-D3": -0.18, "HSE06-D3": -0.23, "ωB97M-V": -0.31}], "agreement": {"margin": 0.05, "all methods": {"on_each_member's_sign": {"agree": 3, "disagree": 0}, "on_each_pair's_order": {"agree": 2, "disagree": 0, "too_close_to_tell": 1}}, "rev-vdW-DF2 against r²SCAN+rVV10": {"on_each_member's_sign": {"agree": 3, "disagree": 0}, "on_each_pair's_order": {"agree": 2, "disagree": 0, "too_close_to_tell": 1}, "mean_difference": 0.0367, "mean_absolute_difference_as_percent_of_the_mean_size": 14.5, "mean_absolute_difference_in_changes_between_members_as_percent_of_their_mean_size": 5.6}, "RPBE-D3 against r²SCAN+rVV10": {"on_each_member's_sign": {"agree": 3, "disagree": 0}, "on_each_pair's_order": {"agree": 2, "disagree": 0, "too_close_to_tell": 1}, "mean_difference": 0.0867, "mean_absolute_difference_as_percent_of_the_mean_size": 34.2, "mean_absolute_difference_in_changes_between_members_as_percent_of_their_mean_size": 22.2}, "HSE06-D3 against r²SCAN+rVV10": {"on_each_member's_sign": {"agree": 3, "disagree": 0}, "on_each_pair's_order": {"agree": 2, "disagree": 0, "too_close_to_tell": 1}, "mean_difference": 0.04, "mean_absolute_difference_as_percent_of_the_mean_size": 15.8, "mean_absolute_difference_in_changes_between_members_as_percent_of_their_mean_size": 11.1}, "ωB97M-V against r²SCAN+rVV10": {"on_each_member's_sign": {"agree": 3, "disagree": 0}, "on_each_pair's_order": {"agree": 2, "disagree": 0, "too_close_to_tell": 1}, "mean_difference": -0.02, "mean_absolute_difference_as_percent_of_the_mean_size": 7.9, "mean_absolute_difference_in_changes_between_members_as_percent_of_their_mean_size": 16.7}}}]}